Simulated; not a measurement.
{"series": "Adsorption of BuOH on TiN(111)", "what_changes": "how the surface is ended", "about": "These values are gathered from the members' own records, and the series may have further members that aren't given here. A pair of members is compared in the methods that have both. The methods disagree on it if two put it in opposite orders, each by more than any stated margin, and it's otherwise too close to tell if one is within that margin. Signs are counted likewise. A percentage is null where the mean size is within the margin. Agreement between methods doesn't show that they're right.", "quantities": [{"quantity": "adsorption energy, in eV", "methods_and_checks": ["Plane-wave PAW DFT, with one adsorbate in a periodic slab's cell. A learned potential proposed the poses, r²SCAN+rVV10 relaxed the best, and the other functionals took its lowest structure, which they relaxed again on metals and left as it was elsewhere, so another form may be lower in them. Each value is for the lowest structure found in which the adsorbate stays whole, counted from the clean slab and the free adsorbate, and is negative for binding. A member that reacted in every start, or in effect in its lowest structure, is missing. Reactions weren't searched for and no barrier was calculated, so a member with no remark on a lower product may be only metastable too. Members can also differ in their cell, as each one's coverage shows, and unlike surfaces in their slab's thickness and in how fully they're ended."], "members": [{"member": "TiN(111), with a full layer of NH in the places of the next N", "note": "1.1 per nm²; hydrogen-bonded; its class is unchecked against measurements", "r²SCAN+rVV10": -0.65, "rev-vdW-DF2": -0.54, "vdW-DF2": -0.5}, {"member": "TiN(111), with a full layer of O in the places of the next N", "note": "1.1 per nm²; O bonded to the surface's Ti at 2.05 Å, with 3 Ti–N bonds of the slab opened; its class is unchecked against measurements", "r²SCAN+rVV10": -0.74, "rev-vdW-DF2": -0.62, "vdW-DF2": -1.24}, {"member": "TiN(111), with a full layer of O in the places of the next N, and H on one O in three", "note": "1.1 per nm²; hydrogen-bonded; its class is unchecked against measurements", "r²SCAN+rVV10": -0.97, "rev-vdW-DF2": -0.87, "vdW-DF2": -0.8}], "agreement": {"margin": 0.05, "all methods": {"on_each_member's_sign": {"agree": 3, "disagree": 0}, "on_each_pair's_order": {"agree": 2, "disagree": 1}}, "rev-vdW-DF2 against r²SCAN+rVV10": {"on_each_member's_sign": {"agree": 3, "disagree": 0}, "on_each_pair's_order": {"agree": 3, "disagree": 0}, "mean_difference": 0.11, "mean_absolute_difference_as_percent_of_the_mean_size": 14.0, "mean_absolute_difference_in_changes_between_members_as_percent_of_their_mean_size": 6.3}, "vdW-DF2 against r²SCAN+rVV10": {"on_each_member's_sign": {"agree": 3, "disagree": 0}, "on_each_pair's_order": {"agree": 2, "disagree": 1}, "mean_difference": -0.06, "mean_absolute_difference_as_percent_of_the_mean_size": 34.7, "mean_absolute_difference_in_changes_between_members_as_percent_of_their_mean_size": 209.4}}}]}